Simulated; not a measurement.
{"material": "P2₁/c ZrO₂(110) on R-3c Ba₃W₂O₉(11-20)", "family": "junctions of semiconductors and insulators", "design": {"substrate": "Ba3W2O9", "film": "ZrO2", "fit": 1}, "method": "One abrupt interface between two stoichiometric slabs in vacuum, at 0 K, with the film strained to the substrate. Indices are on the axes of each space group's standard setting. Each crystal was relaxed beforehand in r²SCAN+rVV10 in VASP. The learned potential PET-MAD ranked its faces and endings, and with D3 chose the arrangement, and but for magnetic metals and some other magnets set the film's thinning and inner displacements and each slab's far face, which DFT holds as they are. r²SCAN+rVV10 in our DFT code (PAW, 480 eV, dipole correction) relaxed up to 6 Å on each side of the interface, and the same atoms of each slab alone, for up to three pairs of endings. The values are those of the pair with the highest work of separation less the cost of its two cuts, which is the potential's less what the bare slabs gain in DFT. Band edges are those of the unstrained bulk crystals in HSE06, plus any spin–orbit shift from r²SCAN in VASP, lined up by the atoms' potentials in each slab's middle, and followed to the interface along any field there.", "check_against_measurements": {"summary": "The valence offsets were compared with published measurements on 103 pairs, whatever face was measured, and the conduction offsets on 40, many of them derived from measured gaps. They were 0.91 and 0.93 eV off (root mean square). Half of the valence offsets were within 0.38 eV, but 19 missed by over 1 eV, and the worst by 3.9 eV. Sorted afterwards, those with a face that is said to be made neutral by a partly filled plane, or with a warning of a field, did no better than predicting no change, and those with a gap of over 6 eV were about 1.2 eV off. The work and the dipole are unchecked. About a fifth of the library was added after this comparison: most of its magnets, ordered alloys and semimetals, every crystal of over 24 atoms, and those with Pr, Nd or a noble gas.", "properties": {"valence offset": {"bar": "missed, with a mean error in a change of 0.92 eV, against a bar of 0.35 and 1.76 for predicting no change", "least_change_taken_as_resolved": "0.95 eV"}, "conduction offset": {"bar": "missed, with a mean error in a change of 0.70 eV, against a bar of 0.35 and 1.42 for predicting no change", "least_change_taken_as_resolved": "0.95 eV"}}}, "warnings": ["Only those faces of Ba₃W₂O₉ that have small cells were tried, so it may have one of lower energy.", "Nothing tests how far the two crystals would react in time, or whether this interface could be grown. Other faces, endings or oxygen contents can give very different values."], "substrate": {"formula": "Ba3W2O9", "space_group": "R-3c", "lattice_lengths_A": [10.1, 10.1, 13.839], "face": "(11-20)", "cells_in_the_ending": 1, "outer_planes_before_relaxing": "Ba₃O₃, O₆ at 0.9 Å, W₄ at 1.7 Å, O₆ at 2.5 Å", "on_the_relaxed_bare_face": "each element's outermost atom lies at a depth of 0.0 Å for O, 0.2 Å for Ba and 1.5 Å for W", "hse06_gap_eV": 4.92, "r2scan_rvv10_gap_without_spin_orbit_coupling_eV": 3.89, "spin_orbit_coupling_included": true, "bare_ionisation_energy_eV": 5.4, "bare_electron_affinity_eV": 0.48}, "film": {"formula": "ZrO2", "space_group": "P2_1/c", "lattice_lengths_A": [5.141, 5.22, 5.318], "face": "(110)", "cells_in_the_ending": 1, "outer_planes_before_relaxing": "ZrO₃, Zr at 0.5 Å, O at 0.8 Å, O at 1.5 Å", "on_the_relaxed_bare_face": "each element's outermost atom lies at a depth of 0.0 Å for O and 0.4 Å for Zr", "note": "The lattice lengths are the unstrained crystal's, and the bare levels the strained film's.", "hse06_gap_eV": 5.2, "r2scan_rvv10_gap_without_spin_orbit_coupling_eV": 4.13, "spin_orbit_coupling_included": true, "bare_ionisation_energy_eV": 6.95, "bare_electron_affinity_eV": 1.74}, "fit": "2 cells of ZrO₂(110) on 1 of Ba₃W₂O₉(11-20), with [1-10] along [1-10-1], in 80.7 Å² and 232 atoms; the film is strained by +2.8% and +1.4% in the plane and −1.4% along its normal", "values": {"valence_offset_eV": 0.13, "conduction_offset_eV": 0.41, "work_of_separation_J_per_m2": 0.85, "shortest_distance_across_A": 2.14, "interface_dipole_eV": 1.68, "alignment": "between types I and II, as the two valence edges are nearly level"}, "standard_errors": {}, "definitions": {"valence_offset_eV": "The film's valence edge less the substrate's.", "conduction_offset_eV": "The film's conduction edge less the substrate's.", "work_of_separation_J_per_m2": "The energy to part the interface into two relaxed slabs, with the film still strained.", "shortest_distance_across_A": "The shortest distance between an atom of the substrate and one of the film.", "interface_dipole_eV": "How far joining raises the film's levels against the substrate's, from where a common vacuum level puts them."}, "search": ["the learned potential PET-MAD, with D3's dispersion, relaxed 32 placings, and has a work of separation of 0.88 J/m² for this one", "Ba₃W₂O₉ ends, before relaxing and in one cell of its face, in Ba₃O₃, O₆ at 0.9 Å, W₄ at 1.7 Å, O₆ at 2.5 Å", "ZrO₂ ends, before relaxing and in one cell of its face, in ZrO₃, Zr at 0.5 Å, O at 0.8 Å, O at 1.5 Å"], "other_endings": [], "bonding": "shortest distance across 2.14 Å (Zr–O, the film's atom first); contacts within 1.17 times their covalent radii and 0.7 Å of both atoms' shortest: Zr–O 2.5 per nm² at 2.14–2.20 Å, O–Ba 8.7 per nm² at 2.59–3.07 Å, Zr–Ba 2.5 per nm² at 3.28–3.32 Å", "structure": {"cell_A": [[7.435, 0.0, 0.0], [1.151, 10.854, 0.0], [0.0, 0.0, 50.4]], "symbols": "Ba Ba Ba O O O O O O O O O W W W W O O O O O O O O O Ba Ba Ba Ba Ba Ba O O O O O O O O O W W W W O O O O O O O O O Ba Ba Ba Ba Ba Ba O O O O O O O O O W W W W O O O O O O O O O Ba Ba Ba Ba Ba Ba O O O O O O O O O W W W W O O O O O O O O O Ba Ba Ba O O O Zr Zr O O Zr Zr O O O O O O Zr Zr O O Zr Zr O O O O O O Zr Zr O O Zr Zr O O O O O O Zr Zr O O Zr Zr O O O O O O Zr Zr O O Zr Zr O O O O O O Zr Zr O O Zr Zr O O O O O O Zr Zr O O Zr Zr O O O O O O Zr Zr O O Zr Zr O O O O O O Zr Zr O O Zr Zr O O O O O O Zr Zr O O Zr Zr O O O", "substrate_atoms": 112, "positions_from_the_learned_potential_A": [[2.15, 2.72, 6.96], [7.84, 9.9, 6.94], [5.05, 6.38, 6.94], [7.26, 4.43, 6.78], [4.46, 1.0, 6.77], [2.72, 8.14, 6.88], [7.63, 7.28, 7.53], [5.26, 9.0, 7.53], [2.52, 5.45, 7.53], [2.93, 10.83, 7.54], [4.83, 3.54, 7.73], [6.9, 1.89, 7.73], [6.76, 3.84, 8.38], [1.82, 6.96, 8.26], [4.97, 1.58, 8.38], [3.63, 9.32, 8.26], [3.74, 7.34, 9.04], [1.71, 8.93, 9.04], [6.16, 5.36, 9.2], [5.58, 0.06, 9.2], [0.94, 3.58, 9.21], [3.36, 1.84, 9.22], [5.87, 2.71, 9.91], [1.37, 6.41, 9.93], [4.08, 9.87, 9.94], [0.67, 0.91, 10.07], [3.62, 4.52, 10.07], [6.44, 8.14, 10.1], [2.72, 8.14, 11.71], [7.32, 4.5, 11.76], [4.41, 0.92, 11.76], [7.84, 9.89, 11.79], [5.04, 6.39, 11.79], [2.15, 2.71, 11.95], [7.08, 1.84, 12.6], [4.65, 3.59, 12.6], [1.87, 0.07, 12.61], [2.42, 5.35, 12.61], [5.44, 8.93, 12.69], [7.44, 7.35, 12.69], [7.35, 9.29, 13.42], [1.24, 1.56, 13.42], [5.53, 6.99, 13.42], [3.06, 3.86, 13.42], [3.15, 1.92, 14.16], [1.15, 3.51, 14.16], [6.71, 10.78, 14.24], [6.17, 5.5, 14.24], [1.5, 9.02, 14.25], [3.94, 7.26, 14.25], [6.44, 8.14, 14.9], [0.75, 0.96, 15.06], [3.54, 4.46, 15.06], [1.27, 6.35, 15.09], [4.18, 9.93, 15.09], [5.86, 2.71, 15.14], [2.15, 2.71, 16.76], [7.89, 9.93, 16.81], [4.99, 6.35, 16.81], [7.26, 4.46, 16.84], [4.47, 0.96, 16.84], [2.72, 8.14, 17.0], [7.66, 7.26, 17.65], [5.22, 9.02, 17.65], [2.45, 5.5, 17.66], [2.99, 10.78, 17.66], [4.86, 3.51, 17.74], [6.87, 1.92, 17.74], [6.77, 3.86, 18.48], [1.81, 6.99, 18.48], [4.96, 1.56, 18.48], [3.63, 9.29, 18.48], [3.72, 7.35, 19.21], [1.72, 8.93, 19.21], [6.14, 5.35, 19.29], [5.59, 0.07, 19.29], [0.93, 3.59, 19.3], [3.36, 1.84, 19.3], [5.86, 2.71, 19.95], [1.33, 6.39, 20.11], [4.12, 9.89, 20.11], [0.69, 0.92, 20.14], [3.6, 4.5, 20.14], [6.44, 8.14, 20.19], [2.75, 8.22, 21.8], [7.31, 4.48, 21.94], [4.43, 0.98, 21.79], [7.83, 9.77, 21.88], [4.97, 6.33, 22.06], [2.33, 2.83, 22.05], [7.13, 1.81, 22.47], [4.72, 3.62, 23.07], [1.95, 0.13, 22.53], [2.49, 5.35, 22.91], [5.44, 8.88, 23.0], [7.37, 7.37, 23.03], [7.42, 9.31, 23.59], [1.23, 1.56, 23.44], [5.46, 6.97, 23.66], [3.02, 3.8, 23.67], [3.12, 1.83, 24.26], [1.02, 3.42, 24.12], [5.51, 0.04, 24.07], [6.2, 5.57, 24.49], [1.65, 9.04, 24.21], [3.96, 7.36, 24.57], [6.69, 8.59, 25.42], [0.67, 0.81, 24.92], [3.1, 4.23, 25.5], [1.28, 6.4, 25.1], [4.28, 10.12, 25.02], [5.82, 2.22, 25.2], [6.55, 7.11, 43.63], [6.89, 9.62, 43.56], [2.1, 6.48, 43.49], [5.08, 8.64, 43.24], [1.0, 8.16, 43.12], [2.99, 9.04, 43.31], [4.37, 4.92, 42.13], [6.31, 5.74, 42.05], [2.33, 5.33, 41.92], [5.03, 7.54, 41.66], [1.07, 9.7, 41.59], [8.09, 7.01, 41.45], [2.87, 6.46, 40.13], [3.22, 9.14, 40.03], [5.9, 5.84, 39.95], [1.32, 8.19, 39.8], [4.78, 7.7, 39.62], [6.68, 8.49, 39.45], [1.23, 9.93, 38.61], [2.58, 5.26, 38.38], [6.63, 10.23, 38.2], [1.48, 7.14, 38.1], [4.72, 9.22, 37.98], [4.47, 6.49, 37.91], [6.65, 6.04, 36.54], [6.97, 8.74, 36.48], [2.2, 5.39, 36.36], [5.06, 7.73, 36.26], [1.11, 7.27, 36.08], [3.03, 8.03, 35.85], [5.01, 9.49, 35.02], [6.93, 10.25, 34.79], [2.98, 9.8, 34.61], [5.26, 6.7, 34.51], [1.07, 8.78, 34.39], [0.81, 6.06, 34.33], [3.0, 5.6, 32.95], [3.31, 8.3, 32.89], [6.55, 10.38, 32.77], [1.4, 7.29, 32.67], [4.89, 6.84, 32.49], [6.81, 7.59, 32.26], [1.35, 9.04, 31.4], [3.28, 9.83, 31.27], [6.74, 9.38, 30.99], [1.55, 6.21, 30.95], [4.85, 8.39, 30.83], [4.57, 5.62, 30.75], [6.84, 5.13, 29.54], [6.97, 7.85, 29.19], [2.97, 10.04, 29.27], [5.13, 6.82, 29.05], [1.16, 6.32, 28.91], [3.06, 7.2, 28.94], [4.92, 8.58, 27.62], [7.0, 9.25, 27.38], [2.9, 8.83, 27.77], [5.34, 5.66, 27.51], [1.22, 7.76, 27.32], [0.82, 5.03, 27.29], [5.97, 1.68, 43.63], [6.32, 4.19, 43.56], [1.52, 1.05, 43.49], [4.5, 3.21, 43.24], [0.42, 2.73, 43.12], [2.42, 3.61, 43.31], [4.95, 10.35, 42.13], [5.73, 0.32, 42.05], [2.9, 10.76, 41.92], [4.45, 2.11, 41.66], [0.49, 4.28, 41.59], [7.51, 1.59, 41.45], [2.29, 1.03, 40.13], [2.64, 3.72, 40.03], [5.33, 0.41, 39.95], [0.74, 2.76, 39.8], [4.2, 2.27, 39.62], [6.11, 3.06, 39.45], [0.66, 4.5, 38.61], [3.15, 10.68, 38.38], [6.06, 4.8, 38.2], [0.91, 1.71, 38.1], [4.15, 3.79, 37.98], [3.89, 1.07, 37.91], [6.08, 0.61, 36.54], [6.4, 3.31, 36.48], [2.77, 10.82, 36.36], [4.49, 2.3, 36.26], [0.53, 1.85, 36.08], [2.45, 2.6, 35.85], [4.43, 4.07, 35.02], [6.35, 4.82, 34.79], [2.4, 4.37, 34.61], [4.69, 1.27, 34.51], [0.49, 3.36, 34.39], [0.23, 0.63, 34.33], [2.42, 0.17, 32.95], [2.74, 2.87, 32.89], [5.97, 4.96, 32.77], [0.83, 1.86, 32.67], [4.31, 1.41, 32.49], [6.23, 2.17, 32.26], [0.78, 3.6, 31.43], [2.68, 4.37, 31.21], [6.13, 3.88, 31.1], [1.0, 0.86, 30.9], [4.23, 2.93, 30.82], [4.01, 0.22, 30.73], [7.3, 10.56, 29.33], [6.41, 2.4, 29.35], [2.43, 4.5, 29.12], [4.6, 1.28, 28.89], [0.57, 0.92, 28.81], [2.55, 1.65, 28.47], [4.6, 3.01, 27.58], [6.48, 4.02, 27.9], [2.41, 3.45, 27.41], [4.89, 0.24, 27.14], [0.48, 2.52, 27.3], [1.49, 10.33, 27.28]], "relaxed_positions_A": [[2.15, 2.72, 6.96], [7.84, 9.9, 6.94], [5.05, 6.38, 6.94], [7.26, 4.43, 6.78], [4.46, 1.0, 6.77], [2.72, 8.14, 6.88], [7.63, 7.28, 7.53], [5.26, 9.0, 7.53], [2.52, 5.45, 7.53], [2.93, 10.83, 7.54], [4.83, 3.54, 7.73], [6.9, 1.89, 7.73], [6.76, 3.84, 8.38], [1.82, 6.96, 8.26], [4.97, 1.58, 8.38], [3.63, 9.32, 8.26], [3.74, 7.34, 9.04], [1.71, 8.93, 9.04], [6.16, 5.36, 9.2], [5.58, 0.06, 9.2], [0.94, 3.58, 9.21], [3.36, 1.84, 9.22], [5.87, 2.71, 9.91], [1.37, 6.41, 9.93], [4.08, 9.87, 9.94], [0.67, 0.91, 10.07], [3.62, 4.52, 10.07], [6.44, 8.14, 10.1], [2.72, 8.14, 11.71], [7.32, 4.5, 11.76], [4.41, 0.92, 11.76], [7.84, 9.89, 11.79], [5.04, 6.39, 11.79], [2.15, 2.71, 11.95], [7.08, 1.84, 12.6], [4.65, 3.59, 12.6], [1.87, 0.07, 12.61], [2.42, 5.35, 12.61], [5.44, 8.93, 12.69], [7.44, 7.35, 12.69], [7.35, 9.29, 13.42], [1.24, 1.56, 13.42], [5.53, 6.99, 13.42], [3.06, 3.86, 13.42], [3.15, 1.92, 14.16], [1.15, 3.51, 14.16], [6.71, 10.78, 14.24], [6.17, 5.5, 14.24], [1.5, 9.02, 14.25], [3.94, 7.26, 14.25], [6.44, 8.14, 14.9], [0.75, 0.96, 15.06], [3.54, 4.46, 15.06], [1.27, 6.35, 15.09], [4.18, 9.93, 15.09], [5.86, 2.71, 15.14], [2.15, 2.71, 16.76], [7.89, 9.93, 16.81], [4.99, 6.35, 16.81], [7.26, 4.46, 16.84], [4.47, 0.96, 16.84], [2.72, 8.14, 17.0], [7.66, 7.26, 17.65], [5.22, 9.02, 17.65], [2.45, 5.5, 17.66], [2.99, 10.78, 17.66], [4.86, 3.51, 17.74], [6.87, 1.92, 17.74], [6.77, 3.86, 18.48], [1.81, 6.99, 18.48], [4.96, 1.56, 18.48], [3.63, 9.29, 18.48], [3.72, 7.35, 19.21], [1.72, 8.93, 19.21], [6.14, 5.35, 19.29], [5.59, 0.07, 19.29], [0.93, 3.59, 19.3], [3.36, 1.84, 19.3], [5.86, 2.71, 19.95], [1.33, 6.39, 20.11], [4.12, 9.89, 20.11], [0.69, 0.92, 20.14], [3.6, 4.5, 20.14], [6.44, 8.14, 20.19], [2.75, 8.22, 21.81], [7.29, 4.49, 21.94], [4.44, 0.96, 21.8], [7.83, 9.78, 21.87], [4.98, 6.35, 22.05], [2.34, 2.85, 22.04], [7.13, 1.82, 22.46], [4.73, 3.63, 23.05], [1.95, 0.16, 22.51], [2.5, 5.37, 22.89], [5.44, 8.89, 22.98], [7.38, 7.4, 23.01], [7.44, 9.33, 23.59], [1.22, 1.57, 23.44], [5.47, 6.99, 23.65], [3.04, 3.81, 23.64], [3.12, 1.84, 24.25], [1.02, 3.43, 24.11], [5.52, 0.05, 24.08], [6.22, 5.59, 24.47], [1.67, 9.07, 24.21], [3.97, 7.36, 24.57], [6.68, 8.57, 25.38], [0.66, 0.81, 24.9], [3.11, 4.23, 25.46], [1.3, 6.4, 25.1], [4.27, 10.13, 25.03], [5.82, 2.22, 25.21], [6.55, 7.1, 43.61], [6.9, 9.61, 43.54], [2.1, 6.47, 43.48], [5.08, 8.64, 43.22], [1.0, 8.15, 43.11], [3.0, 9.03, 43.29], [4.37, 4.92, 42.12], [6.31, 5.74, 42.03], [2.33, 5.33, 41.9], [5.03, 7.53, 41.64], [1.07, 9.7, 41.57], [8.09, 7.01, 41.43], [2.87, 6.46, 40.12], [3.22, 9.14, 40.02], [5.91, 5.84, 39.93], [1.32, 8.19, 39.79], [4.78, 7.69, 39.6], [6.69, 8.48, 39.43], [1.23, 9.92, 38.59], [2.58, 5.25, 38.36], [6.64, 10.23, 38.18], [1.49, 7.13, 38.08], [4.73, 9.21, 37.96], [4.47, 6.49, 37.9], [6.66, 6.03, 36.52], [6.97, 8.73, 36.46], [2.2, 5.39, 36.34], [5.06, 7.72, 36.24], [1.11, 7.27, 36.06], [3.03, 8.02, 35.83], [5.01, 9.49, 35.0], [6.93, 10.24, 34.77], [2.98, 9.79, 34.59], [5.26, 6.69, 34.49], [1.07, 8.78, 34.37], [0.81, 6.05, 34.31], [3.0, 5.6, 32.93], [3.31, 8.3, 32.87], [6.55, 10.38, 32.75], [1.41, 7.28, 32.65], [4.89, 6.83, 32.47], [6.81, 7.59, 32.24], [1.35, 9.04, 31.37], [3.28, 9.82, 31.25], [6.74, 9.37, 30.97], [1.55, 6.21, 30.93], [4.84, 8.38, 30.81], [4.57, 5.61, 30.73], [6.83, 5.14, 29.52], [6.97, 7.85, 29.17], [3.0, 10.03, 29.25], [5.13, 6.8, 29.04], [1.16, 6.32, 28.9], [3.07, 7.19, 28.91], [4.93, 8.57, 27.59], [7.0, 9.24, 27.38], [2.91, 8.82, 27.76], [5.32, 5.63, 27.5], [1.21, 7.76, 27.31], [0.82, 5.02, 27.26], [5.97, 1.67, 43.61], [6.32, 4.18, 43.54], [1.52, 1.05, 43.48], [4.5, 3.21, 43.22], [0.42, 2.72, 43.11], [2.42, 3.6, 43.29], [4.95, 10.34, 42.12], [5.73, 0.31, 42.03], [2.9, 10.76, 41.9], [4.46, 2.1, 41.64], [0.5, 4.27, 41.57], [7.51, 1.58, 41.43], [2.29, 1.03, 40.12], [2.64, 3.71, 40.02], [5.33, 0.41, 39.93], [0.75, 2.76, 39.79], [4.2, 2.27, 39.6], [6.11, 3.06, 39.43], [0.66, 4.5, 38.59], [3.15, 10.68, 38.36], [6.06, 4.8, 38.18], [0.91, 1.7, 38.08], [4.15, 3.79, 37.96], [3.89, 1.06, 37.9], [6.08, 0.6, 36.52], [6.4, 3.3, 36.46], [2.77, 10.82, 36.34], [4.49, 2.29, 36.24], [0.54, 1.84, 36.06], [2.45, 2.6, 35.83], [4.44, 4.06, 35.0], [6.36, 4.82, 34.77], [2.4, 4.36, 34.59], [4.69, 1.27, 34.49], [0.49, 3.35, 34.37], [0.23, 0.62, 34.31], [2.42, 0.17, 32.93], [2.74, 2.87, 32.87], [5.98, 4.95, 32.75], [0.83, 1.86, 32.65], [4.31, 1.41, 32.47], [6.23, 2.16, 32.24], [0.78, 3.6, 31.41], [2.69, 4.36, 31.19], [6.13, 3.87, 31.08], [0.99, 0.86, 30.88], [4.23, 2.92, 30.8], [4.01, 0.21, 30.7], [7.3, 10.55, 29.29], [6.41, 2.4, 29.33], [2.43, 4.49, 29.11], [4.6, 1.28, 28.88], [0.58, 0.91, 28.79], [2.56, 1.65, 28.45], [4.59, 3.0, 27.56], [6.47, 4.01, 27.88], [2.41, 3.45, 27.4], [4.89, 0.24, 27.12], [0.48, 2.51, 27.29], [1.51, 10.32, 27.26]], "largest_force_eV_per_A": 0.018}, "run_times": ["structure search with the learned potential PET-MAD and D3 (232 atoms): 566 s on 16 vCPUs (AMD EPYC).", "r²SCAN+rVV10 potentials and edges of a bulk crystal in our DFT code, 2 runs (12 to 28 atoms): 6 to 11 s each on 16 vCPUs (AMD EPYC, Intel Xeon).", "HSE06 band edges of a bulk crystal in our DFT code (28 atoms): 9 s on 60 vCPUs (AMD EPYC).", "HSE06 band edges of a bulk crystal in our DFT code (12 atoms): 7 s on 16 vCPUs (AMD EPYC).", "r²SCAN+rVV10 relaxation of a slab in our DFT code, 3 runs (112 to 232 atoms): 78 to 803 s each on 16 vCPUs (Intel Xeon).", "r²SCAN+rVV10 single point of a slab in our DFT code, 3 runs (112 to 232 atoms): 59 to 798 s each on 16 vCPUs (Intel Xeon)."]}